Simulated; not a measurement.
{"formula": "Li4RaAs2", "space_group": "R-3m", "property": "band gap", "method": {"name": "HSE06, without phonons or spin–orbit coupling, but for the values that name the coupling", "program": "dft", "known_error": "In our tests on 150 semiconductors to which it gave 1 to 4 eV, HSE06 missed the measured gap by 0.3 eV on average, and was up to about 1 eV too narrow in ionic ones."}, "notes": ["The change that spin–orbit coupling makes to the gap is from HSE06 made self-consistent with it.", "In our tests on 16 gaps under 4 eV, HSE06 with the coupling was 0.2 eV narrower than measured on average, and it can be 1 eV narrower in an ionic crystal.", "Coordinates of k are in the reciprocal axes of the conventional cell.", "The remaining notes are on the crystal's structure and ground state.", "Nearly all the compounds of Ra from which the hull is built are copies of like elements' compounds, so a missing competing phase is likelier than usual."], "values": {"band_gap_eV": 1.2, "gap_type": "indirect", "valence_top_at": "Γ", "conduction_bottom_at": "zone-boundary point k = (0, 0.5, 1)", "least_direct_gap_eV": 1.51, "least_direct_gap_at": "Γ", "band_gap_with_spin_orbit_eV": 1.11, "least_direct_gap_with_spin_orbit_eV": 1.41}, "structure": {"cell": {"a": 4.509, "c": 25.657}, "sites": [["Li", "6c", 0, 0, 0.1387], ["Li", "6c", 0, 0, 0.4365], ["Ra", "3a", 0, 0, 0], ["As", "6c", 0, 0, 0.2408]], "relaxed_in": "r²SCAN", "starting_structure": "a guess, made by putting other elements into another crystal's structure, with its cell estimated from like compounds, by learned potentials and a fit to DFT's volumes"}, "ground_state": {"method": "r²SCAN", "program": "dft", "energy_above_hull_meV_per_atom": 0, "band_gap_eV": 1.0, "band_gap_with_spin_orbit_eV": 0.92, "magnetic_order": "none"}, "run_times": {"this_property": ["HSE06 single point with band energies (7 atoms, 108 k-points, bands at 2 k-points): 34 s on 16 vCPUs (Intel Xeon).", "HSE06 single point (7 atoms, 32 k-points): 10 s on 16 vCPUs (Intel Xeon).", "HSE06+SOC single point (7 atoms, 32 k-points): 2.3 min on 16 vCPUs (Intel Xeon).", "Together these used 49 vCPU-minutes."]}}